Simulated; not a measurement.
{"material": "Fm-3m CeO₂(111) on P-3m1 Ge₂Sb₂Te₅(0001)", "family": "junctions of semiconductors and insulators", "design": {"substrate": "Ge2Sb2Te5", "film": "CeO2", "fit": 1}, "method": "One abrupt interface between two stoichiometric slabs in vacuum, at 0 K, with the film strained to the substrate. Indices are on the axes of each space group's standard setting. Each crystal was relaxed beforehand in r²SCAN+rVV10 in VASP. The learned potential PET-MAD ranked its faces and endings, and with D3 chose the arrangement, and but for magnetic metals and some other magnets set the film's thinning and inner displacements and each slab's far face, which DFT holds as they are. r²SCAN+rVV10 in our DFT code (PAW, 480 eV, dipole correction) relaxed up to 6 Å on each side of the interface, and the same atoms of each slab alone, for up to three pairs of endings. The values are those of the pair with the highest work of separation less the cost of its two cuts, which is the potential's less what the bare slabs gain in DFT. Band edges are those of the unstrained bulk crystals in HSE06, plus any spin–orbit shift from r²SCAN in VASP, lined up by the atoms' potentials in each slab's middle, and followed to the interface along any field there.", "check_against_measurements": {"summary": "The valence offsets were compared with published measurements on 103 pairs, whatever face was measured, and the conduction offsets on 40, many of them derived from measured gaps. They were 0.91 and 0.93 eV off (root mean square). Half of the valence offsets were within 0.38 eV, but 19 missed by over 1 eV, and the worst by 3.9 eV. Sorted afterwards, those with a face that is said to be made neutral by a partly filled plane, or with a warning of a field, did no better than predicting no change, and those with a gap of over 6 eV were about 1.2 eV off. The work and the dipole are unchecked. About a fifth of the library was added after this comparison: most of its magnets, ordered alloys and semimetals, every crystal of over 24 atoms, and those with Pr, Nd or a noble gas.", "properties": {"valence offset": {"bar": "missed, with a mean error in a change of 0.92 eV, against a bar of 0.35 and 1.76 for predicting no change", "least_change_taken_as_resolved": "0.95 eV"}, "conduction offset": {"bar": "missed, with a mean error in a change of 0.70 eV, against a bar of 0.35 and 1.42 for predicting no change", "least_change_taken_as_resolved": "0.95 eV"}}}, "warnings": ["Spin–orbit coupling may close or invert Ge₂Sb₂Te₅'s gap, which these edges don't allow for, so they may be out by a few tenths of an eV.", "Ge₂Sb₂Te₅ is a small ordered cell, which stands for a crystal whose mixed atoms are usually disordered. Its gap and band edges may differ from a random one's by a few tenths of an eV.", "Nothing tests how far the two crystals would react in time, or whether this interface could be grown. Other faces, endings or oxygen contents can give very different values."], "caution": "Some of these results are doubtful; see the notes after them.", "substrate": {"formula": "Ge2Sb2Te5", "space_group": "P-3m1", "lattice_lengths_A": [4.243, 4.243, 17.33], "face": "(0001)", "cells_in_the_ending": 1, "outer_planes_before_relaxing": "Te, Sb at 1.7 Å", "on_the_relaxed_bare_face": "each element's outermost atom lies at a depth of 0.0 Å for Te, 1.7 Å for Sb and 5.4 Å for Ge", "hse06_gap_eV": 0.33, "r2scan_rvv10_gap_without_spin_orbit_coupling_eV": 0.37, "spin_orbit_coupling_included": true, "bare_ionisation_energy_eV": 4.66, "bare_electron_affinity_eV": 4.33}, "film": {"formula": "CeO2", "space_group": "Fm-3m", "lattice_lengths_A": [5.422, 5.422, 5.422], "face": "(111)", "cells_in_the_ending": 1, "outer_planes_before_relaxing": "O, Ce at 0.8 Å, O at 1.6 Å", "on_the_relaxed_bare_face": "each element's outermost atom lies at a depth of 0.0 Å for O and 0.9 Å for Ce", "note": "The lattice lengths are the unstrained crystal's, and the bare levels the strained film's.", "hse06_gap_eV": 3.48, "r2scan_rvv10_gap_without_spin_orbit_coupling_eV": 2.23, "spin_orbit_coupling_included": true, "bare_ionisation_energy_eV": 7.48, "bare_electron_affinity_eV": 4.0}, "fit": "4 cells of CeO₂(111) on 3 of Ge₂Sb₂Te₅(0001), with [1-10] along [1-100], in 46.8 Å² and 126 atoms; the film is strained by −4.2% and −4.2% in the plane and +5.4% along its normal", "values": {"valence_offset_eV": -2.76, "conduction_offset_eV": 0.38, "work_of_separation_J_per_m2": 0.31, "shortest_distance_across_A": 3.2, "interface_dipole_eV": 0.06, "alignment": "straddling (type I), with the lower conduction edge in Ge₂Sb₂Te₅ and the higher valence edge in Ge₂Sb₂Te₅"}, "standard_errors": {"valence_offset_eV": 0.2, "conduction_offset_eV": 0.2, "interface_dipole_eV": 0.2}, "definitions": {"valence_offset_eV": "The film's valence edge less the substrate's.", "conduction_offset_eV": "The film's conduction edge less the substrate's.", "work_of_separation_J_per_m2": "The energy to part the interface into two relaxed slabs, with the film still strained.", "shortest_distance_across_A": "The shortest distance between an atom of the substrate and one of the film.", "interface_dipole_eV": "How far joining raises the film's levels against the substrate's, from where a common vacuum level puts them.", "standard_errors": "Rough allowances for tied endings, a field in a slab, charge in r²SCAN's bands or a semimetal's gap on the k-mesh. They aren't statistical, and leave out the method's own error."}, "search": ["the learned potential PET-MAD, with D3's dispersion, relaxed 32 placings, and has a work of separation of 0.38 J/m² for this one", "Ge₂Sb₂Te₅ ends, before relaxing and in one cell of its face, in Te, Sb at 1.7 Å", "CeO₂ ends, before relaxing and in one cell of its face, in O, Ce at 0.8 Å, O at 1.6 Å"], "other_endings": [], "bonding": "shortest distance across 3.20 Å (O–Te, the film's atom first); contacts within 1.17 times their covalent radii and 0.7 Å of both atoms' shortest: none", "structure": {"cell_A": [[0.0, 7.35, 0.0], [-6.365, -3.675, 0.0], [0.0, 0.0, 67.2]], "symbols": "Te Sb Te Ge Te Ge Te Sb Te Te Sb Te Ge Te Ge Te Sb Te Te Sb Te Ge Te Ge Te Sb Te Te Sb Te Ge Te Ge Te Sb Te Te Sb Te Ge Te Ge Te Sb Te Te Sb Te Ge Te Ge Te Sb Te O Ce O O Ce O O Ce O O Ce O O Ce O O Ce O O Ce O O Ce O O Ce O O Ce O O Ce O O Ce O O Ce O O Ce O O Ce O O Ce O O Ce O O Ce O O Ce O O Ce O O Ce O O Ce O O Ce O O Ce O", "substrate_atoms": 54, "positions_from_the_learned_potential_A": [[-2.12, 1.23, 7.32], [-4.24, 0.0, 9.02], [-4.24, 2.45, 11.04], [-2.12, 1.22, 12.7], [-4.24, -0.0, 14.42], [-4.24, 2.45, 16.14], [-2.12, 1.22, 17.8], [-4.24, -0.0, 19.83], [-4.24, 2.45, 21.53], [-2.12, 1.22, 24.64], [-4.24, -0.0, 26.34], [-4.24, 2.45, 28.37], [-2.12, 1.22, 30.03], [-4.24, -0.0, 31.75], [-4.24, 2.45, 33.47], [-2.09, 1.23, 35.12], [-4.25, -0.0, 37.15], [-4.22, 2.4, 38.83], [-4.24, -2.45, 7.32], [-6.36, -3.67, 9.02], [-6.36, -1.22, 11.04], [-4.24, -2.45, 12.7], [0.0, 0.0, 14.42], [0.0, 2.45, 16.14], [-4.24, -2.45, 17.8], [0.0, 0.0, 19.83], [0.0, 2.45, 21.53], [-4.24, -2.45, 24.64], [0.0, 0.0, 26.34], [0.0, 2.45, 28.37], [-4.24, -2.45, 30.03], [0.0, 0.0, 31.75], [0.0, 2.45, 33.47], [-4.26, 4.87, 35.13], [-0.0, 0.0, 37.12], [-6.33, -1.17, 38.83], [-6.36, 1.23, 7.32], [-2.12, 3.68, 9.02], [-2.12, -1.22, 11.04], [-6.36, 1.22, 12.7], [-2.12, 3.67, 14.42], [-2.12, 6.12, 16.14], [-6.36, 1.22, 17.8], [-2.12, 3.67, 19.83], [-2.12, 6.12, 21.53], [-6.36, 1.22, 24.64], [-2.12, 3.67, 26.34], [-2.12, 6.12, 28.37], [-6.36, 1.22, 30.03], [-2.12, 3.67, 31.75], [-2.12, 6.12, 33.47], [-0.02, 4.93, 35.12], [-2.12, 3.67, 37.14], [-2.19, -1.21, 38.83], [-3.17, -1.79, 59.88], [-1.04, 5.56, 59.03], [-2.11, 0.05, 58.19], [-1.05, 5.57, 56.59], [-2.11, 0.05, 55.74], [-3.17, -1.78, 54.9], [-2.11, 0.06, 53.3], [-3.17, -1.78, 52.46], [-1.05, 5.57, 51.62], [-3.17, -1.78, 50.0], [-1.05, 5.57, 49.16], [-2.11, 0.06, 48.32], [-1.05, 5.57, 46.72], [-2.11, 0.06, 45.89], [-3.17, -1.78, 45.03], [-2.11, 0.05, 43.44], [-3.17, -1.78, 42.59], [-1.02, 5.56, 41.75], [-3.17, 1.89, 59.88], [-1.04, 1.89, 59.03], [-2.11, 3.73, 58.19], [-1.05, 1.89, 56.59], [-2.11, 3.73, 55.74], [-3.17, 1.89, 54.9], [-2.11, 3.73, 53.3], [-3.17, 1.89, 52.46], [-1.05, 1.89, 51.62], [-3.17, 1.89, 50.0], [-1.05, 1.89, 49.16], [-2.11, 3.73, 48.32], [-1.05, 1.89, 46.72], [-2.11, 3.73, 45.89], [-3.17, 1.89, 45.03], [-2.11, 3.73, 43.43], [-3.17, 1.89, 42.59], [-1.08, 1.87, 41.75], [-6.35, -3.62, 59.88], [-4.23, 3.73, 59.03], [-5.29, -1.78, 58.19], [-4.23, 3.73, 56.59], [-5.29, -1.78, 55.74], [-6.35, -3.62, 54.9], [-5.29, -1.78, 53.3], [-6.35, -3.62, 52.46], [-4.23, 3.73, 51.62], [-6.35, -3.62, 50.0], [-4.23, 3.73, 49.16], [-5.29, -1.78, 48.32], [-4.23, 3.73, 46.72], [-5.29, -1.78, 45.89], [-6.35, -3.62, 45.03], [-5.3, -1.78, 43.44], [-6.35, -3.62, 42.61], [-4.24, 3.76, 41.75], [-6.35, 0.05, 59.88], [-4.23, 0.05, 59.03], [-5.29, 1.89, 58.19], [-4.23, 0.05, 56.59], [-5.29, 1.89, 55.74], [-6.35, 0.05, 54.9], [-5.29, 1.89, 53.3], [-6.35, 0.06, 52.46], [-4.23, 0.06, 51.62], [-6.35, 0.06, 50.0], [-4.23, 0.06, 49.16], [-5.29, 1.89, 48.32], [-4.23, 0.06, 46.72], [-5.29, 1.89, 45.89], [-6.36, 0.06, 45.03], [-5.28, 1.89, 43.44], [-6.35, 0.06, 42.59], [-4.23, 0.06, 41.74]], "relaxed_positions_A": [[-2.12, 1.23, 7.32], [-4.24, 0.0, 9.02], [-4.24, 2.45, 11.04], [-2.12, 1.22, 12.7], [-4.24, 0.0, 14.42], [-4.24, 2.45, 16.14], [-2.12, 1.22, 17.8], [-4.24, 0.0, 19.83], [-4.24, 2.45, 21.53], [-2.12, 1.22, 24.64], [-4.24, 0.0, 26.34], [-4.24, 2.45, 28.37], [-2.12, 1.22, 30.03], [-4.24, 0.0, 31.75], [-4.24, 2.45, 33.47], [-2.1, 1.23, 35.13], [-4.25, 0.0, 37.16], [-4.23, 2.4, 38.84], [-4.24, -2.45, 7.32], [-6.36, -3.67, 9.02], [-6.36, -1.22, 11.04], [-4.24, -2.45, 12.7], [0.0, 0.0, 14.42], [0.0, 2.45, 16.14], [-4.24, -2.45, 17.8], [0.0, 0.0, 19.83], [0.0, 2.45, 21.53], [-4.24, -2.45, 24.64], [0.0, 0.0, 26.34], [0.0, 2.45, 28.37], [-4.24, -2.45, 30.03], [0.0, 0.0, 31.75], [0.0, 2.45, 33.47], [-4.25, 4.87, 35.13], [-0.0, 0.0, 37.12], [-6.33, -1.18, 38.84], [-6.36, 1.23, 7.32], [-2.12, 3.68, 9.02], [-2.12, -1.22, 11.04], [-6.36, 1.22, 12.7], [-2.12, 3.67, 14.42], [-2.12, 6.12, 16.14], [-6.36, 1.22, 17.8], [-2.12, 3.67, 19.83], [-2.12, 6.12, 21.53], [-6.36, 1.22, 24.64], [-2.12, 3.67, 26.34], [-2.12, 6.12, 28.37], [-6.36, 1.22, 30.03], [-2.12, 3.67, 31.75], [-2.12, 6.12, 33.47], [-0.02, 4.92, 35.13], [-2.13, 3.68, 37.15], [-2.18, -1.21, 38.84], [-3.17, -1.79, 59.91], [-1.04, 5.56, 59.06], [-2.11, 0.05, 58.22], [-1.05, 5.56, 56.62], [-2.11, 0.05, 55.77], [-3.17, -1.78, 54.94], [-2.11, 0.05, 53.33], [-3.17, -1.78, 52.49], [-1.05, 5.57, 51.65], [-3.17, -1.78, 50.04], [-1.05, 5.57, 49.2], [-2.11, 0.05, 48.35], [-1.05, 5.57, 46.74], [-2.11, 0.05, 45.9], [-3.17, -1.79, 45.05], [-2.11, 0.05, 43.47], [-3.17, -1.78, 42.62], [-1.02, 5.56, 41.78], [-3.17, 1.89, 59.91], [-1.04, 1.89, 59.06], [-2.11, 3.73, 58.22], [-1.05, 1.89, 56.62], [-2.11, 3.73, 55.77], [-3.17, 1.89, 54.94], [-2.11, 3.73, 53.33], [-3.17, 1.89, 52.49], [-1.05, 1.89, 51.65], [-3.17, 1.89, 50.04], [-1.05, 1.89, 49.2], [-2.11, 3.73, 48.35], [-1.05, 1.89, 46.74], [-2.11, 3.73, 45.9], [-3.17, 1.89, 45.05], [-2.11, 3.73, 43.46], [-3.17, 1.89, 42.62], [-1.07, 1.87, 41.78], [-6.35, -3.63, 59.91], [-4.23, 3.72, 59.06], [-5.29, -1.79, 58.22], [-4.23, 3.73, 56.62], [-5.29, -1.79, 55.77], [-6.35, -3.62, 54.94], [-5.29, -1.78, 53.33], [-6.35, -3.62, 52.49], [-4.23, 3.73, 51.65], [-6.35, -3.62, 50.04], [-4.23, 3.73, 49.2], [-5.29, -1.78, 48.35], [-4.23, 3.73, 46.74], [-5.29, -1.78, 45.9], [-6.35, -3.62, 45.05], [-5.3, -1.78, 43.47], [-6.35, -3.62, 42.64], [-4.24, 3.76, 41.78], [-6.35, 0.05, 59.91], [-4.23, 0.05, 59.06], [-5.29, 1.89, 58.22], [-4.23, 0.05, 56.62], [-5.29, 1.89, 55.77], [-6.35, 0.05, 54.94], [-5.29, 1.89, 53.33], [-6.35, 0.05, 52.49], [-4.23, 0.05, 51.65], [-6.35, 0.05, 50.04], [-4.23, 0.05, 49.2], [-5.29, 1.89, 48.35], [-4.23, 0.05, 46.74], [-5.29, 1.89, 45.9], [-6.35, 0.06, 45.05], [-5.28, 1.89, 43.47], [-6.35, 0.05, 42.62], [-4.23, 0.05, 41.77]], "largest_force_eV_per_A": 0.04}, "notes_on_the_results": {"warnings": ["In the slab of CeO₂, the elements' potentials have shifted from the bulk's by amounts that differ by 0.25 eV, and their mean places its edges.", "In r²SCAN's narrower gaps the two crystals' bands overlap, so charge that passes between them may make the offsets too small."]}, "run_times": ["structure search with the learned potential PET-MAD and D3 (126 atoms): 140 s on 16 vCPUs (Intel Xeon).", "r²SCAN+rVV10 potentials and edges of a bulk crystal in our DFT code (9 atoms): 9 s on 16 vCPUs (AMD EPYC).", "HSE06 band edges of a bulk crystal in our DFT code (9 atoms): 17 s on 16 vCPUs (AMD EPYC).", "r²SCAN+rVV10 potentials and edges of a bulk crystal in our DFT code (3 atoms): 14 s on 16 vCPUs (AMD EPYC).", "HSE06 band edges of a bulk crystal in our DFT code (3 atoms): 74 s on 16 vCPUs (AMD EPYC).", "r²SCAN+rVV10 relaxation of a slab in our DFT code, 2 runs (72 to 126 atoms): 736 to 11,871 s each on 16 vCPUs (AMD EPYC).", "r²SCAN+rVV10 single point of a slab in our DFT code, 2 runs (72 to 126 atoms): 345 to 4,145 s each on 16 vCPUs (AMD EPYC).", "r²SCAN+rVV10 relaxation of a slab in our DFT code (54 atoms): 92 s on 16 vCPUs (AMD EPYC).", "r²SCAN+rVV10 single point of a slab in our DFT code (54 atoms): 56 s on 16 vCPUs (AMD EPYC)."]}